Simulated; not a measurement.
{"series": "Ordered monolayers: R–COOH → RCOO* + H*; bare α-Al₂O₃(0001); 2.56 molecules per nm²", "what_changes": "the tail", "about": "These values are gathered from the members' own records, and the series may have further members that aren't given here. A pair of members is compared in the methods that have both. The methods disagree on it if two put it in opposite orders, each by more than any stated margin, and it's otherwise too close to tell if one is within that margin. Signs are counted likewise. A percentage is null where the mean size is within the margin. Agreement between methods doesn't show that they're right.", "quantities": [{"quantity": "the energy of the equation, per molecule, in eV", "members": [{"member": "R = ethyl", "rev-vdW-DF2": -2.34, "r²SCAN+rVV10": -2.47, "optB88-vdW": -2.49, "BEEF-vdW": -2.16}, {"member": "R = butyl", "rev-vdW-DF2": -2.64, "r²SCAN+rVV10": -2.82, "optB88-vdW": -2.91, "BEEF-vdW": -2.23}, {"member": "R = 1H,1H,2H,2H-perfluorohexyl", "note": "One of the face's Al has moved by 1.4 Å under the layer, and the values include that change of the face.", "rev-vdW-DF2": -2.65, "r²SCAN+rVV10": -2.91, "optB88-vdW": -3.07, "BEEF-vdW": -2.58}, {"member": "R = pentafluorophenyl", "rev-vdW-DF2": -2.65, "r²SCAN+rVV10": -2.83, "optB88-vdW": -2.95, "BEEF-vdW": -2.4}, {"member": "R = phenyl", "rev-vdW-DF2": -2.54, "r²SCAN+rVV10": -2.73, "optB88-vdW": -2.81, "BEEF-vdW": -2.18}, {"member": "R = benzyl", "rev-vdW-DF2": -2.86, "r²SCAN+rVV10": -3.11, "optB88-vdW": -3.17, "BEEF-vdW": -2.32}, {"member": "R = octyl", "rev-vdW-DF2": -2.75, "r²SCAN+rVV10": -2.78, "optB88-vdW": -3.16, "BEEF-vdW": -2.62}, {"member": "R = 1H,1H,2H,2H-perfluorodecyl", "rev-vdW-DF2": -2.89, "r²SCAN+rVV10": -3.19, "optB88-vdW": -3.58, "BEEF-vdW": -2.86}, {"member": "R = 11-aminoundecyl", "rev-vdW-DF2": -3.06, "r²SCAN+rVV10": -3.13, "optB88-vdW": -3.51, "BEEF-vdW": -2.88}, {"member": "R = 11-hydroxyundecyl", "rev-vdW-DF2": -3.09, "r²SCAN+rVV10": -3.11, "optB88-vdW": -3.6, "BEEF-vdW": -2.91}, {"member": "R = undec-10-enyl", "rev-vdW-DF2": -2.95, "r²SCAN+rVV10": -2.98, "optB88-vdW": -3.44, "BEEF-vdW": -2.82}, {"member": "R = undecyl", "rev-vdW-DF2": -3.05, "r²SCAN+rVV10": -3.07, "optB88-vdW": -3.55, "BEEF-vdW": -2.87}, {"member": "R = 12,12,12-trifluorododecyl", "rev-vdW-DF2": -3.09, "r²SCAN+rVV10": -3.12, "optB88-vdW": -3.65, "BEEF-vdW": -3.0}, {"member": "R = biphenyl-4-yl", "rev-vdW-DF2": -2.76, "r²SCAN+rVV10": -2.84, "optB88-vdW": -3.15, "BEEF-vdW": -2.53}, {"member": "R = dodecyl", "rev-vdW-DF2": -3.14, "r²SCAN+rVV10": -3.15, "optB88-vdW": -3.67, "BEEF-vdW": -2.97}, {"member": "R = octadecyl", "rev-vdW-DF2": -3.61, "r²SCAN+rVV10": -3.58, "optB88-vdW": -4.35, "BEEF-vdW": -3.43}], "agreement": {"margin": 0.1, "r²SCAN+rVV10 against rev-vdW-DF2": {"on_each_member's_sign": {"agree": 16, "disagree": 0}, "on_each_pair's_order": {"agree": 81, "disagree": 1, "too_close_to_tell": 38}, "mean_difference": -0.109, "mean_absolute_difference_as_percent_of_the_mean_size": 3.9, "mean_absolute_difference_in_changes_between_members_as_percent_of_their_mean_size": 35.3}, "optB88-vdW against rev-vdW-DF2": {"on_each_member's_sign": {"agree": 16, "disagree": 0}, "on_each_pair's_order": {"agree": 89, "disagree": 0, "too_close_to_tell": 31}, "mean_difference": -0.437, "mean_absolute_difference_as_percent_of_the_mean_size": 15.2, "mean_absolute_difference_in_changes_between_members_as_percent_of_their_mean_size": 53.5}, "BEEF-vdW against rev-vdW-DF2": {"on_each_member's_sign": {"agree": 16, "disagree": 0}, "on_each_pair's_order": {"agree": 86, "disagree": 2, "too_close_to_tell": 32}, "mean_difference": 0.207, "mean_absolute_difference_as_percent_of_the_mean_size": 7.2, "mean_absolute_difference_in_changes_between_members_as_percent_of_their_mean_size": 41.4}}}, {"quantity": "the change of work function, in eV"}]}